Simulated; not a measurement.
{"series": "Adsorption of the hydrogen halides on hydroxylated monoclinic ZrO₂(-111), with 4.5 bridging OH per nm²", "what_changes": "the halogen", "about": "These values are gathered from the members' own records, and the series may have further members that aren't given here. A pair of members is compared in the methods that have both. The methods disagree on it if two put it in opposite orders, each by more than any stated margin, and it's otherwise too close to tell if one is within that margin. Signs are counted likewise. A percentage is null where the mean size is within the margin. Agreement between methods doesn't show that they're right.", "quantities": [{"quantity": "adsorption energy, in eV", "methods_and_checks": ["Plane-wave PAW DFT, with one adsorbate in a periodic slab's cell. A learned potential proposed the poses, r²SCAN+rVV10 relaxed the best, and the other functionals took its lowest structure, which they relaxed again on metals and left as it was elsewhere, so another form may be lower in them. Each value is for the lowest structure found in which the adsorbate stays whole, counted from the clean slab and the free adsorbate, and is negative for binding. A member that reacted in every start, or in effect in its lowest structure, is missing. Reactions weren't searched for and no barrier was calculated, so a member with no remark on a lower product may be only metastable too. Members can also differ in their cell, as each one's coverage shows, and unlike surfaces in their slab's thickness and in how fully they're ended."], "members": [{"member": "HF", "note": "0.8 per nm²; F bonded to the surface's Zr at 2.26 Å, hydrogen-bonded; the search also met a lower product of a reaction, at -1.77 eV in r²SCAN+rVV10; its class is unchecked against measurements", "r²SCAN+rVV10": -0.99, "rev-vdW-DF2": -0.84, "RPBE-D3": -0.69, "HSE06-D3": -0.84, "ωB97M-V": -0.85}, {"member": "HBr", "note": "0.8 per nm²; Br bonded to the surface's Zr at 3.11 Å; the search also met a lower product of a reaction, at -1.92 eV in r²SCAN+rVV10; its class is unchecked against measurements", "r²SCAN+rVV10": -0.44, "rev-vdW-DF2": -0.36, "RPBE-D3": -0.31, "HSE06-D3": -0.49, "ωB97M-V": -0.46}, {"member": "HI", "note": "0.8 per nm²; I bonded to the surface's Zr at 3.31 Å; the search also met a lower product of a reaction, at -1.90 eV in r²SCAN+rVV10; its class is unchecked against measurements", "r²SCAN+rVV10": -0.49, "rev-vdW-DF2": -0.41, "RPBE-D3": -0.38, "HSE06-D3": -0.61, "ωB97M-V": -0.52}], "agreement": {"margin": 0.05, "all methods": {"on_each_member's_sign": {"agree": 3, "disagree": 0}, "on_each_pair's_order": {"agree": 2, "disagree": 0, "too_close_to_tell": 1}}, "rev-vdW-DF2 against r²SCAN+rVV10": {"on_each_member's_sign": {"agree": 3, "disagree": 0}, "on_each_pair's_order": {"agree": 2, "disagree": 0, "too_close_to_tell": 1}, "mean_difference": 0.103, "mean_absolute_difference_as_percent_of_the_mean_size": 16.1, "mean_absolute_difference_in_changes_between_members_as_percent_of_their_mean_size": 12.7}, "RPBE-D3 against r²SCAN+rVV10": {"on_each_member's_sign": {"agree": 3, "disagree": 0}, "on_each_pair's_order": {"agree": 2, "disagree": 0, "too_close_to_tell": 1}, "mean_difference": 0.18, "mean_absolute_difference_as_percent_of_the_mean_size": 28.1, "mean_absolute_difference_in_changes_between_members_as_percent_of_their_mean_size": 34.5}, "HSE06-D3 against r²SCAN+rVV10": {"on_each_member's_sign": {"agree": 3, "disagree": 0}, "on_each_pair's_order": {"agree": 2, "disagree": 0, "too_close_to_tell": 1}, "mean_difference": -0.00667, "mean_absolute_difference_as_percent_of_the_mean_size": 16.7, "mean_absolute_difference_in_changes_between_members_as_percent_of_their_mean_size": 49.1}, "ωB97M-V against r²SCAN+rVV10": {"on_each_member's_sign": {"agree": 3, "disagree": 0}, "on_each_pair's_order": {"agree": 2, "disagree": 0, "too_close_to_tell": 1}, "mean_difference": 0.03, "mean_absolute_difference_as_percent_of_the_mean_size": 9.9, "mean_absolute_difference_in_changes_between_members_as_percent_of_their_mean_size": 30.9}}}]}